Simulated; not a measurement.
{"series": "Diffusion of Mg in place of Al, with one Al vacancy, along grain boundaries of CuAl2 (θ phase)", "what_changes": "the boundary", "about": "These values are gathered from the members' own records, and the series may have further members that aren't given here. A pair of members is compared in the methods that have both. The methods disagree on it if two put it in opposite orders, each by more than any stated margin, and it's otherwise too close to tell if one is within that margin. Signs are counted likewise. A percentage is null where the mean size is within the margin. Agreement between methods doesn't show that they're right.", "quantities": [{"quantity": "migration barrier in the easiest direction, in eV", "methods_and_checks": ["r²SCAN forms and saddles in the DFT code, from a learned potential's search, with the other methods as single points on those structures, scaled to their own lattices. They're at 0 K, with one defect in a small periodic cell. Each migration barrier counts from the lowest state in its own cell, so a boundary that binds the mover can have a higher one than the crystal and still carry more. A migration barrier leaves out the cost of forming the defect. Antisites weren't sought beside a guest, while one of the host's own defects stands for any small group that was found with that atom less or more. Too few measurements could be compared to pass or fail our migration barriers in conducting compounds. The mean error of r²SCAN was 1.56 eV for 3 loosely measured activation energies of guests in films of TiN (205% of their size, with all of ours too high). Such measurements disagree widely, and a film may have open gaps between its grains."], "members": [{"member": "(112)[1-10] symmetric tilt boundary", "note": "At the boundary its lowest form is Cu on Al and an empty site of Cu, which in r²SCAN is 0.53 eV under the lowest listed one with no antisite. For Mg in place of Al, with one Al vacancy, at the boundary: its lowest form has an atom on another element's site, and might come apart. Such forms weren't sought systematically, so other cells may have one that was missed. In r²SCAN, at the relaxations' settings, it lies 0.15 eV under the lowest relaxed form with none, from which its barriers would be that much lower. The relaxed hops of its routes don't pass that form, so its barriers assume equilibrium between the forms, and leaving it may take more. At the boundary a lone Al vacancy's lowest form has antisites in r²SCAN. Those weren't sought systematically beside the guest, so the pair may be only metastable, and its values don't compare with that vacancy's.", "r²SCAN": 1.4, "PBEsol": 1.39, "RPBE": 1.21}, {"member": "Σ5 (310)[001] symmetric tilt boundary", "r²SCAN": 1.33, "PBEsol": 1.35, "RPBE": 1.21}, {"member": "(211) twin boundary", "note": "At the boundary a lone Al vacancy's lowest form has antisites in r²SCAN. Those weren't sought systematically beside the guest, so the pair may be only metastable, and its values don't compare with that vacancy's.", "r²SCAN": 1.16, "PBEsol": 1.08, "RPBE": 1.0}], "agreement": {"margin": 0.05, "all methods": {"on_each_member's_sign": {"agree": 3, "disagree": 0}, "on_each_pair's_order": {"agree": 2, "disagree": 0, "too_close_to_tell": 1}}, "PBEsol against r²SCAN": {"on_each_member's_sign": {"agree": 3, "disagree": 0}, "on_each_pair's_order": {"agree": 2, "disagree": 0, "too_close_to_tell": 1}, "mean_difference": -0.0233, "mean_absolute_difference_as_percent_of_the_mean_size": 2.8, "mean_absolute_difference_in_changes_between_members_as_percent_of_their_mean_size": 41.7}, "RPBE against r²SCAN": {"on_each_member's_sign": {"agree": 3, "disagree": 0}, "on_each_pair's_order": {"agree": 2, "disagree": 0, "too_close_to_tell": 1}, "mean_difference": -0.157, "mean_absolute_difference_as_percent_of_the_mean_size": 12.1, "mean_absolute_difference_in_changes_between_members_as_percent_of_their_mean_size": 29.2}}}, {"quantity": "segregation energy of the lowest state, in eV (negative where it's bound)", "methods_and_checks": ["r²SCAN forms and saddles in the DFT code, from a learned potential's search, with the other methods as single points on those structures, scaled to their own lattices. They're at 0 K, with one defect in a small periodic cell. Each migration barrier counts from the lowest state in its own cell, so a boundary that binds the mover can have a higher one than the crystal and still carry more. A migration barrier leaves out the cost of forming the defect. Antisites weren't sought beside a guest, while one of the host's own defects stands for any small group that was found with that atom less or more. Too few measurements could be compared to pass or fail our migration barriers in conducting compounds. The mean error of r²SCAN was 1.56 eV for 3 loosely measured activation energies of guests in films of TiN (205% of their size, with all of ours too high). Such measurements disagree widely, and a film may have open gaps between its grains. "], "members": [{"member": "(112)[1-10] symmetric tilt boundary", "note": "At the boundary its lowest form is Cu on Al and an empty site of Cu, which in r²SCAN is 0.53 eV under the lowest listed one with no antisite. For Mg in place of Al, with one Al vacancy, at the boundary: its lowest form has an atom on another element's site, and might come apart. Such forms weren't sought systematically, so other cells may have one that was missed. In r²SCAN, at the relaxations' settings, it lies 0.15 eV under the lowest relaxed form with none, from which its barriers would be that much lower. The relaxed hops of its routes don't pass that form, so its barriers assume equilibrium between the forms, and leaving it may take more. At the boundary a lone Al vacancy's lowest form has antisites in r²SCAN. Those weren't sought systematically beside the guest, so the pair may be only metastable, and its values don't compare with that vacancy's.", "r²SCAN": -0.81, "PBEsol": -0.93, "RPBE": -0.76}, {"member": "Σ5 (310)[001] symmetric tilt boundary", "r²SCAN": -0.71, "PBEsol": -0.76, "RPBE": -0.68}, {"member": "(211) twin boundary", "note": "At the boundary a lone Al vacancy's lowest form has antisites in r²SCAN. Those weren't sought systematically beside the guest, so the pair may be only metastable, and its values don't compare with that vacancy's.", "r²SCAN": -0.47, "PBEsol": -0.47, "RPBE": -0.43}], "agreement": {"margin": 0.05, "all methods": {"on_each_member's_sign": {"agree": 3, "disagree": 0}, "on_each_pair's_order": {"agree": 3, "disagree": 0}}, "PBEsol against r²SCAN": {"on_each_member's_sign": {"agree": 3, "disagree": 0}, "on_each_pair's_order": {"agree": 3, "disagree": 0}, "mean_difference": -0.0567, "mean_absolute_difference_as_percent_of_the_mean_size": 8.5, "mean_absolute_difference_in_changes_between_members_as_percent_of_their_mean_size": 35.3}, "RPBE against r²SCAN": {"on_each_member's_sign": {"agree": 3, "disagree": 0}, "on_each_pair's_order": {"agree": 3, "disagree": 0}, "mean_difference": 0.04, "mean_absolute_difference_as_percent_of_the_mean_size": 6.0, "mean_absolute_difference_in_changes_between_members_as_percent_of_their_mean_size": 5.9}}}, {"quantity": "migration barrier in the easiest direction less the perfect crystal's, in eV", "methods_and_checks": ["r²SCAN forms and saddles in the DFT code, from a learned potential's search, with the other methods as single points on those structures, scaled to their own lattices. They're at 0 K, with one defect in a small periodic cell. Each migration barrier counts from the lowest state in its own cell, so a boundary that binds the mover can have a higher one than the crystal and still carry more. A migration barrier leaves out the cost of forming the defect. Antisites weren't sought beside a guest, while one of the host's own defects stands for any small group that was found with that atom less or more. Too few measurements could be compared to pass or fail our migration barriers in conducting compounds. The mean error of r²SCAN was 1.56 eV for 3 loosely measured activation energies of guests in films of TiN (205% of their size, with all of ours too high). Such measurements disagree widely, and a film may have open gaps between its grains."], "members": [{"member": "(112)[1-10] symmetric tilt boundary", "note": "At the boundary its lowest form is Cu on Al and an empty site of Cu, which in r²SCAN is 0.53 eV under the lowest listed one with no antisite. For Mg in place of Al, with one Al vacancy, at the boundary: its lowest form has an atom on another element's site, and might come apart. Such forms weren't sought systematically, so other cells may have one that was missed. In r²SCAN, at the relaxations' settings, it lies 0.15 eV under the lowest relaxed form with none, from which its barriers would be that much lower. The relaxed hops of its routes don't pass that form, so its barriers assume equilibrium between the forms, and leaving it may take more. At the boundary a lone Al vacancy's lowest form has antisites in r²SCAN. Those weren't sought systematically beside the guest, so the pair may be only metastable, and its values don't compare with that vacancy's.", "r²SCAN": 0.38, "PBEsol": 0.42, "RPBE": 0.26}, {"member": "Σ5 (310)[001] symmetric tilt boundary", "r²SCAN": 0.3, "PBEsol": 0.37, "RPBE": 0.26}, {"member": "(211) twin boundary", "note": "At the boundary a lone Al vacancy's lowest form has antisites in r²SCAN. Those weren't sought systematically beside the guest, so the pair may be only metastable, and its values don't compare with that vacancy's.", "r²SCAN": 0.14, "PBEsol": 0.1, "RPBE": 0.05}], "agreement": {"margin": 0.05, "all methods": {"on_each_member's_sign": {"agree": 2, "disagree": 0, "too_close_to_tell": 1}, "on_each_pair's_order": {"agree": 2, "disagree": 0, "too_close_to_tell": 1}}, "PBEsol against r²SCAN": {"on_each_member's_sign": {"agree": 3, "disagree": 0}, "on_each_pair's_order": {"agree": 2, "disagree": 0, "too_close_to_tell": 1}, "mean_difference": 0.0233, "mean_absolute_difference_as_percent_of_the_mean_size": 18.3, "mean_absolute_difference_in_changes_between_members_as_percent_of_their_mean_size": 45.8}, "RPBE against r²SCAN": {"on_each_member's_sign": {"agree": 2, "disagree": 0, "too_close_to_tell": 1}, "on_each_pair's_order": {"agree": 2, "disagree": 0, "too_close_to_tell": 1}, "mean_difference": -0.0833, "mean_absolute_difference_as_percent_of_the_mean_size": 30.5, "mean_absolute_difference_in_changes_between_members_as_percent_of_their_mean_size": 33.3}}}, {"quantity": "activation energy of that mover's dilute flux in the easiest direction less the perfect crystal's, in eV (with the segregation energy counted)", "methods_and_checks": ["r²SCAN forms and saddles in the DFT code, from a learned potential's search, with the other methods as single points on those structures, scaled to their own lattices. They're at 0 K, with one defect in a small periodic cell. Each migration barrier counts from the lowest state in its own cell, so a boundary that binds the mover can have a higher one than the crystal and still carry more. A migration barrier leaves out the cost of forming the defect. Antisites weren't sought beside a guest, while one of the host's own defects stands for any small group that was found with that atom less or more. Too few measurements could be compared to pass or fail our migration barriers in conducting compounds. The mean error of r²SCAN was 1.56 eV for 3 loosely measured activation energies of guests in films of TiN (205% of their size, with all of ours too high). Such measurements disagree widely, and a film may have open gaps between its grains. "], "members": [{"member": "(112)[1-10] symmetric tilt boundary", "note": "At the boundary its lowest form is Cu on Al and an empty site of Cu, which in r²SCAN is 0.53 eV under the lowest listed one with no antisite. For Mg in place of Al, with one Al vacancy, at the boundary: its lowest form has an atom on another element's site, and might come apart. Such forms weren't sought systematically, so other cells may have one that was missed. In r²SCAN, at the relaxations' settings, it lies 0.15 eV under the lowest relaxed form with none, from which its barriers would be that much lower. The relaxed hops of its routes don't pass that form, so its barriers assume equilibrium between the forms, and leaving it may take more. At the boundary a lone Al vacancy's lowest form has antisites in r²SCAN. Those weren't sought systematically beside the guest, so the pair may be only metastable, and its values don't compare with that vacancy's.", "r²SCAN": -0.43, "PBEsol": -0.52, "RPBE": -0.51}, {"member": "Σ5 (310)[001] symmetric tilt boundary", "r²SCAN": -0.41, "PBEsol": -0.39, "RPBE": -0.42}, {"member": "(211) twin boundary", "note": "At the boundary a lone Al vacancy's lowest form has antisites in r²SCAN. Those weren't sought systematically beside the guest, so the pair may be only metastable, and its values don't compare with that vacancy's.", "r²SCAN": -0.33, "PBEsol": -0.37, "RPBE": -0.38}], "agreement": {"margin": 0.05, "all methods": {"on_each_member's_sign": {"agree": 3, "disagree": 0}, "on_each_pair's_order": {"agree": 1, "disagree": 0, "too_close_to_tell": 2}}, "PBEsol against r²SCAN": {"on_each_member's_sign": {"agree": 3, "disagree": 0}, "on_each_pair's_order": {"agree": 1, "disagree": 0, "too_close_to_tell": 2}, "mean_difference": -0.0367, "mean_absolute_difference_as_percent_of_the_mean_size": 12.8, "mean_absolute_difference_in_changes_between_members_as_percent_of_their_mean_size": 110.0}, "RPBE against r²SCAN": {"on_each_member's_sign": {"agree": 3, "disagree": 0}, "on_each_pair's_order": {"agree": 1, "disagree": 0, "too_close_to_tell": 2}, "mean_difference": -0.0467, "mean_absolute_difference_as_percent_of_the_mean_size": 12.0, "mean_absolute_difference_in_changes_between_members_as_percent_of_their_mean_size": 70.0}}}]}